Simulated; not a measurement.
{"series": "The size of Ti on a site of Ga in crystals with a gap, at the charge -1", "what_changes": "the host", "about": "These values are gathered from the members' own records, and the series may have further members that aren't given here. A pair of members is compared in the methods that have both. The methods disagree on it if two put it in opposite orders, each by more than any stated margin, and it's otherwise too close to tell if one is within that margin. Signs are counted likewise. A percentage is null where the mean size is within the margin. Agreement between methods doesn't show that they're right.", "quantities": [{"quantity": "the relaxation volume with the Fermi level tied to the valence band's edge, in Å³", "methods_and_checks": ["Plane-wave PAW DFT, from supercells' stresses, with each method on its own lattice. Against measurements, and as a share of their mean size, HSE06 missed the volumes of 12 dopants in Si, Ge, GaAs and diamond by 20% on average, the pressure shifts of 16 levels in Si, Ge, GaAs and InP by 19%, and the traceless dipoles of 6 defects in Si and diamond by 26%, with every clear sign right. Most of those levels' shifts are largely the band's own. No other host was checked, and so no oxide or nitride."], "members": [{"member": "zinc-blende GaAs", "HSE06": 8.1, "DD-r²SCAN": 8.0, "r²SCAN": 7.1}, {"member": "zinc-blende GaP", "HSE06": 7.0, "DD-r²SCAN": 7.1, "r²SCAN": 6.2}, {"member": "zinc-blende GaSb", "HSE06": 9.6, "DD-r²SCAN": 9.0, "r²SCAN": 8.1}], "agreement": {"margin": 0.7, "all methods": {"on_each_member's_sign": {"agree": 3, "disagree": 0}, "on_each_pair's_order": {"agree": 3, "disagree": 0}}, "DD-r²SCAN against HSE06": {"on_each_member's_sign": {"agree": 3, "disagree": 0}, "on_each_pair's_order": {"agree": 3, "disagree": 0}, "mean_difference": -0.2, "mean_absolute_difference_as_percent_of_the_mean_size": 3.2, "mean_absolute_difference_in_changes_between_members_as_percent_of_their_mean_size": 26.9}, "r²SCAN against HSE06": {"on_each_member's_sign": {"agree": 3, "disagree": 0}, "on_each_pair's_order": {"agree": 3, "disagree": 0}, "mean_difference": -1.1, "mean_absolute_difference_as_percent_of_the_mean_size": 13.4, "mean_absolute_difference_in_changes_between_members_as_percent_of_their_mean_size": 26.9}}}]}